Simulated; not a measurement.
{"material": "Pbca PdSe₂(001) on R3m GeTe(11-20)", "family": "junctions of semiconductors and insulators", "design": {"substrate": "GeTe", "film": "PdSe2", "fit": 1}, "method": "One abrupt interface between two stoichiometric slabs in vacuum, at 0 K, with the film strained to the substrate. Indices are on the axes of each space group's standard setting. Each crystal was relaxed beforehand in r²SCAN+rVV10 in VASP. The learned potential PET-MAD ranked its faces and endings, and with D3 chose the arrangement, and but for magnetic metals and some other magnets set the film's thinning and inner displacements and each slab's far face, which DFT holds as they are. r²SCAN+rVV10 in our DFT code (PAW, 480 eV, dipole correction) relaxed up to 6 Å on each side of the interface, and the same atoms of each slab alone, for up to three pairs of endings. The values are those of the pair with the highest work of separation less the cost of its two cuts, which is the potential's less what the bare slabs gain in DFT. Band edges are those of the unstrained bulk crystals in HSE06, plus any spin–orbit shift, lined up by the atoms' potentials in each slab's middle, and followed to the interface along any field there. The spin–orbit shifts of GeTe and PdSe₂ are HSE06's own, on that build. They're how far the whole zone's edges move, against the mean potential, when the coupling is turned on.", "check_against_measurements": {"summary": "The valence offsets were compared with published measurements on 103 pairs, whatever face was measured, and the conduction offsets on 40, many of them derived from measured gaps. They were 0.91 and 0.93 eV off (root mean square). Half of the valence offsets were within 0.38 eV, but 19 missed by over 1 eV, and the worst by 3.9 eV. Sorted afterwards, those with a face that is said to be made neutral by a partly filled plane, or with a warning of a field, did no better than predicting no change, and those with a gap of over 6 eV were about 1.2 eV off. The work and the dipole are unchecked. About a fifth of the library was added after this comparison: most of its magnets, ordered alloys and semimetals, every crystal of over 24 atoms, and those with Pr, Nd or a noble gas.", "properties": {"valence offset": {"bar": "missed, with a mean error in a change of 0.92 eV, against a bar of 0.35 and 1.76 for predicting no change", "least_change_taken_as_resolved": "0.95 eV"}, "conduction offset": {"bar": "missed, with a mean error in a change of 0.70 eV, against a bar of 0.35 and 1.42 for predicting no change", "least_change_taken_as_resolved": "0.95 eV"}}}, "known_limit": "Our DFT code often warns that a k-mesh, which is shifted off Γ, lacks the crystal's symmetry. For 107 bulk crystals with that warning, the HSE06 gaps were within 0.1 eV of VASP's. Its effect on the slabs is untested.", "warnings": ["Nothing tests how far the two crystals would react in time, or whether this interface could be grown. Other faces, endings or oxygen contents can give very different values."], "caution": "Some of these results are doubtful; see the notes after them.", "substrate": {"formula": "GeTe", "space_group": "R3m", "lattice_lengths_A": [4.177, 4.177, 10.751], "face": "(11-20)", "cells_in_the_ending": 1, "outer_planes_before_relaxing": "GeTe, GeTe at 2.1 Å", "on_the_relaxed_bare_face": "each element's outermost atom lies at a depth of 0.0 Å for Te and 0.2 Å for Ge", "hse06_gap_eV": 0.6, "r2scan_rvv10_gap_without_spin_orbit_coupling_eV": 0.55, "spin_orbit_coupling_included": true, "bare_ionisation_energy_eV": 4.67, "bare_electron_affinity_eV": 4.06}, "film": {"formula": "PdSe2", "space_group": "Pbca", "lattice_lengths_A": [5.777, 5.901, 7.745], "face": "(001)", "cells_in_the_ending": 1, "outer_planes_before_relaxing": "Se₂, Pd₂ at 0.7 Å, Se₂ at 1.4 Å", "on_the_relaxed_bare_face": "each element's outermost atom lies at a depth of 0.0 Å for Se and 0.8 Å for Pd", "note": "The lattice lengths are the unstrained crystal's, and the bare levels the strained film's.", "hse06_gap_eV": 0.6, "r2scan_rvv10_gap_without_spin_orbit_coupling_eV": 0.07, "spin_orbit_coupling_included": true, "bare_ionisation_energy_eV": 5.09, "bare_electron_affinity_eV": 4.5}, "fit": "3 cells of PdSe₂(001) on 4 of GeTe(11-20), with [010] along [2-201], in 103.7 Å² and 196 atoms; the film is strained by +3.3% and −1.8% in the plane and −1.0% along its normal", "values": {"valence_offset_eV": -0.28, "conduction_offset_eV": -0.28, "work_of_separation_J_per_m2": 0.35, "shortest_distance_across_A": 3.05, "interface_dipole_eV": 0.14, "alignment": "staggered (type II), with the lower conduction edge in PdSe₂ and the higher valence edge in GeTe"}, "standard_errors": {}, "definitions": {"valence_offset_eV": "The film's valence edge less the substrate's.", "conduction_offset_eV": "The film's conduction edge less the substrate's.", "work_of_separation_J_per_m2": "The energy to part the interface into two relaxed slabs, with the film still strained.", "shortest_distance_across_A": "The shortest distance between an atom of the substrate and one of the film.", "interface_dipole_eV": "How far joining raises the film's levels against the substrate's, from where a common vacuum level puts them."}, "search": ["the learned potential PET-MAD, with D3's dispersion, relaxed 32 placings, and has a work of separation of 0.37 J/m² for this one", "GeTe ends, before relaxing and in one cell of its face, in GeTe, GeTe at 2.1 Å", "PdSe₂ ends, before relaxing and in one cell of its face, in Se₂, Pd₂ at 0.7 Å, Se₂ at 1.4 Å"], "other_endings": [], "bonding": "shortest distance across 3.05 Å (Se–Ge, the film's atom first); contacts within 1.17 times their covalent radii and 0.7 Å of both atoms' shortest: none", "structure": {"cell_A": [[0.281, 6.002, 0.0], [-17.278, 0.0, 0.0], [0.0, 0.0, 57.6]], "symbols": "Ge Te Ge Te Ge Te Ge Te Ge Te Ge Te Ge Te Ge Te Ge Te Ge Te Ge Te Ge Te Ge Te Ge Te Ge Te Ge Te Ge Te Ge Te Ge Te Ge Te Ge Te Ge Te Ge Te Ge Te Ge Te Ge Te Ge Te Ge Te Ge Te Ge Te Ge Te Ge Te Ge Te Ge Te Ge Te Ge Te Ge Te Ge Te Ge Te Ge Te Ge Te Ge Te Ge Te Ge Te Se Se Pd Pd Se Se Se Se Pd Pd Se Se Se Se Pd Pd Se Se Se Se Pd Pd Se Se Se Se Pd Pd Se Se Se Se Pd Pd Se Se Se Se Pd Pd Se Se Se Se Pd Pd Se Se Se Se Pd Pd Se Se Se Se Pd Pd Se Se Se Se Pd Pd Se Se Se Se Pd Pd Se Se Se Se Pd Pd Se Se Se Se Pd Pd Se Se Se Se Pd Pd Se Se Se Se Pd Pd Se Se Se Se Pd Pd Se Se Se Se Pd Pd Se Se", "substrate_atoms": 88, "positions_from_the_learned_potential_A": [[-8.94, 0.07, 6.97], [-8.85, 2.76, 6.7], [-10.88, 2.94, 8.58], [-10.87, 5.78, 8.77], [-8.73, 0.08, 11.04], [-8.82, 2.79, 10.96], [-10.68, 2.99, 13.03], [-10.83, 5.79, 13.03], [-8.38, 5.99, 15.11], [-8.81, 2.79, 15.11], [-10.68, 2.99, 17.2], [-10.83, 5.79, 17.2], [-8.38, 5.99, 19.29], [-8.81, 2.79, 19.29], [-10.68, 2.99, 21.38], [-10.83, 5.79, 21.38], [-8.71, 0.06, 23.38], [-8.78, 2.79, 23.37], [-10.91, 2.93, 25.62], [-10.88, 5.76, 25.67], [-8.94, 0.07, 27.5], [-8.87, 2.74, 27.42], [-4.62, 0.07, 6.97], [-4.53, 2.76, 6.7], [-6.56, 2.94, 8.58], [-6.56, 5.78, 8.77], [-4.41, 0.08, 11.04], [-4.5, 2.79, 10.96], [-6.36, 2.99, 13.03], [-6.51, 5.79, 13.03], [-4.06, 5.99, 15.11], [-4.49, 2.79, 15.11], [-6.36, 2.99, 17.2], [-6.51, 5.79, 17.2], [-4.06, 5.99, 19.29], [-4.49, 2.79, 19.29], [-6.36, 2.99, 21.38], [-6.51, 5.79, 21.38], [-4.36, 0.05, 23.47], [-4.48, 2.81, 23.42], [-6.55, 2.95, 25.64], [-6.57, 5.78, 25.62], [-4.62, 0.16, 27.49], [-4.6, 2.84, 27.57], [-0.3, 0.07, 6.97], [-0.21, 2.76, 6.7], [-2.24, 2.94, 8.58], [-2.24, 5.78, 8.77], [-0.09, 0.08, 11.04], [-0.18, 2.79, 10.96], [-2.04, 2.99, 13.03], [-2.19, 5.79, 13.03], [0.26, 5.99, 15.11], [-0.17, 2.79, 15.11], [-2.04, 2.99, 17.2], [-2.19, 5.79, 17.2], [0.26, 5.99, 19.29], [-0.17, 2.79, 19.29], [-2.04, 2.99, 21.38], [-2.19, 5.79, 21.38], [-0.06, 0.1, 23.47], [-0.16, 2.81, 23.44], [-2.2, 3.04, 25.79], [-2.22, 5.87, 25.65], [-0.22, 0.31, 27.78], [-0.19, 2.98, 27.72], [-13.26, 0.07, 6.97], [-13.17, 2.76, 6.7], [-15.2, 2.94, 8.58], [-15.19, 5.78, 8.77], [-13.05, 0.08, 11.04], [-13.14, 2.79, 10.96], [-15.0, 2.99, 13.03], [-15.14, 5.79, 13.03], [-12.7, 5.99, 15.11], [-13.13, 2.79, 15.11], [-15.0, 2.99, 17.2], [-15.14, 5.79, 17.2], [-12.7, 5.99, 19.29], [-13.13, 2.79, 19.29], [-15.0, 2.99, 21.38], [-15.14, 5.79, 21.38], [-13.05, 0.09, 23.39], [-13.14, 2.81, 23.42], [-15.17, 3.05, 25.87], [-15.14, 5.89, 25.86], [-13.14, 0.14, 27.64], [-12.97, 2.82, 27.57], [-1.97, 0.55, 50.88], [-0.22, 3.58, 50.9], [-17.01, 1.3, 50.11], [-13.94, 4.29, 50.12], [-14.72, 2.01, 49.48], [-16.19, 4.99, 49.47], [-0.33, 2.0, 47.1], [-1.8, 4.99, 47.12], [-14.11, 1.28, 46.42], [-16.85, 4.28, 46.42], [-16.38, 0.54, 45.71], [-14.62, 3.57, 45.7], [-1.98, 0.55, 43.29], [-0.22, 3.57, 43.31], [-16.99, 1.28, 42.58], [-13.97, 4.28, 42.59], [-14.72, 2.01, 41.88], [-16.19, 4.99, 41.86], [-0.32, 2.01, 39.45], [-1.8, 5.0, 39.48], [-14.11, 1.28, 38.75], [-16.85, 4.28, 38.76], [-16.38, 0.54, 38.05], [-14.62, 3.57, 38.03], [-1.98, 0.55, 35.62], [-0.22, 3.57, 35.64], [-16.99, 1.28, 34.92], [-13.97, 4.28, 34.92], [-14.73, 2.0, 34.23], [-16.18, 4.99, 34.21], [-0.34, 1.98, 31.78], [-1.8, 4.97, 31.89], [-14.1, 1.27, 31.05], [-16.86, 4.25, 31.19], [-16.35, 0.48, 30.43], [-14.67, 3.57, 30.41], [-7.73, 0.55, 50.88], [-5.98, 3.58, 50.9], [-5.49, 1.3, 50.11], [-2.42, 4.29, 50.12], [-3.2, 2.01, 49.48], [-4.67, 4.99, 49.47], [-6.09, 2.0, 47.1], [-7.56, 4.99, 47.12], [-2.59, 1.28, 46.42], [-5.33, 4.28, 46.42], [-4.86, 0.54, 45.71], [-3.1, 3.57, 45.7], [-7.74, 0.55, 43.29], [-5.98, 3.57, 43.31], [-5.47, 1.28, 42.58], [-2.45, 4.28, 42.59], [-3.2, 2.01, 41.88], [-4.67, 4.99, 41.86], [-6.08, 2.01, 39.45], [-7.56, 5.0, 39.48], [-2.59, 1.28, 38.75], [-5.33, 4.28, 38.76], [-4.86, 0.54, 38.05], [-3.1, 3.57, 38.03], [-7.74, 0.55, 35.62], [-5.98, 3.57, 35.64], [-5.47, 1.28, 34.92], [-2.45, 4.28, 34.92], [-3.21, 2.0, 34.24], [-4.66, 4.98, 34.23], [-6.09, 1.99, 31.92], [-7.54, 4.99, 32.0], [-2.62, 1.26, 31.17], [-5.32, 4.26, 31.28], [-4.87, 0.49, 30.53], [-3.13, 3.56, 30.45], [-13.49, 0.55, 50.88], [-11.74, 3.58, 50.9], [-11.25, 1.3, 50.11], [-8.18, 4.29, 50.12], [-8.96, 2.01, 49.48], [-10.43, 4.99, 49.47], [-11.85, 2.0, 47.1], [-13.32, 4.99, 47.12], [-8.35, 1.28, 46.42], [-11.09, 4.28, 46.42], [-10.62, 0.54, 45.71], [-8.86, 3.57, 45.7], [-13.5, 0.55, 43.29], [-11.74, 3.57, 43.31], [-11.23, 1.28, 42.58], [-8.21, 4.28, 42.59], [-8.96, 2.01, 41.88], [-10.43, 4.99, 41.86], [-11.84, 2.01, 39.45], [-13.32, 5.0, 39.48], [-8.35, 1.28, 38.75], [-11.09, 4.28, 38.76], [-10.62, 0.54, 38.05], [-8.86, 3.57, 38.03], [-13.5, 0.55, 35.62], [-11.74, 3.57, 35.64], [-11.23, 1.28, 34.92], [-8.21, 4.28, 34.92], [-8.98, 2.01, 34.24], [-10.44, 4.98, 34.21], [-11.83, 2.0, 31.69], [-13.26, 4.98, 31.75], [-8.34, 1.27, 31.22], [-11.04, 4.26, 31.05], [-10.54, 0.51, 30.34], [-8.77, 3.58, 30.48]], "relaxed_positions_A": [[-8.94, 0.07, 6.97], [-8.85, 2.76, 6.7], [-10.88, 2.94, 8.58], [-10.87, 5.78, 8.77], [-8.73, 0.08, 11.04], [-8.82, 2.79, 10.96], [-10.68, 2.99, 13.03], [-10.83, 5.79, 13.03], [-8.38, 5.99, 15.11], [-8.81, 2.79, 15.11], [-10.68, 2.99, 17.2], [-10.83, 5.79, 17.2], [-8.38, 5.99, 19.29], [-8.81, 2.79, 19.29], [-10.68, 2.99, 21.38], [-10.83, 5.79, 21.38], [-8.73, 0.06, 23.35], [-8.81, 2.78, 23.4], [-10.94, 2.92, 25.61], [-10.91, 5.75, 25.63], [-8.97, 0.06, 27.46], [-8.91, 2.7, 27.44], [-4.62, 0.07, 6.97], [-4.53, 2.76, 6.7], [-6.56, 2.94, 8.58], [-6.56, 5.78, 8.77], [-4.41, 0.08, 11.04], [-4.5, 2.79, 10.96], [-6.36, 2.99, 13.03], [-6.51, 5.79, 13.03], [-4.06, 5.99, 15.11], [-4.49, 2.79, 15.11], [-6.36, 2.99, 17.2], [-6.51, 5.79, 17.2], [-4.06, 5.99, 19.29], [-4.49, 2.79, 19.29], [-6.36, 2.99, 21.38], [-6.51, 5.79, 21.38], [-4.37, 0.06, 23.41], [-4.49, 2.8, 23.44], [-6.55, 2.95, 25.6], [-6.58, 5.77, 25.61], [-4.62, 0.14, 27.46], [-4.62, 2.81, 27.55], [-0.3, 0.07, 6.97], [-0.21, 2.76, 6.7], [-2.24, 2.94, 8.58], [-2.24, 5.78, 8.77], [-0.09, 0.08, 11.04], [-0.18, 2.79, 10.96], [-2.04, 2.99, 13.03], [-2.19, 5.79, 13.03], [0.26, 5.99, 15.11], [-0.17, 2.79, 15.11], [-2.04, 2.99, 17.2], [-2.19, 5.79, 17.2], [0.26, 5.99, 19.29], [-0.17, 2.79, 19.29], [-2.04, 2.99, 21.38], [-2.19, 5.79, 21.38], [-0.07, 0.09, 23.42], [-0.17, 2.8, 23.47], [-2.2, 3.01, 25.74], [-2.23, 5.85, 25.62], [-0.28, 0.26, 27.64], [-0.23, 2.92, 27.68], [-13.26, 0.07, 6.97], [-13.17, 2.76, 6.7], [-15.2, 2.94, 8.58], [-15.19, 5.78, 8.77], [-13.05, 0.08, 11.04], [-13.14, 2.79, 10.96], [-15.0, 2.99, 13.03], [-15.14, 5.79, 13.03], [-12.7, 5.99, 15.11], [-13.13, 2.79, 15.11], [-15.0, 2.99, 17.2], [-15.14, 5.79, 17.2], [-12.7, 5.99, 19.29], [-13.13, 2.79, 19.29], [-15.0, 2.99, 21.38], [-15.14, 5.79, 21.38], [-13.07, 0.07, 23.36], [-13.17, 2.78, 23.45], [-15.2, 3.01, 25.82], [-15.19, 5.86, 25.77], [-13.2, 0.12, 27.56], [-13.04, 2.78, 27.56], [-1.97, 0.56, 50.88], [-0.21, 3.58, 50.9], [-17.0, 1.3, 50.11], [-13.93, 4.3, 50.12], [-14.71, 2.01, 49.48], [-16.18, 5.0, 49.47], [-0.32, 2.01, 47.1], [-1.79, 4.99, 47.12], [-14.1, 1.29, 46.42], [-16.84, 4.29, 46.42], [-16.37, 0.55, 45.71], [-14.61, 3.58, 45.7], [-1.97, 0.55, 43.29], [-0.21, 3.57, 43.31], [-16.98, 1.29, 42.58], [-13.96, 4.28, 42.59], [-14.71, 2.02, 41.88], [-16.18, 5.0, 41.86], [-0.31, 2.02, 39.45], [-1.79, 5.0, 39.48], [-14.1, 1.29, 38.75], [-16.84, 4.29, 38.76], [-16.37, 0.55, 38.05], [-14.61, 3.58, 38.03], [-1.97, 0.55, 35.62], [-0.21, 3.57, 35.64], [-16.98, 1.29, 34.92], [-13.96, 4.28, 34.92], [-14.72, 2.02, 34.22], [-16.18, 5.0, 34.2], [-0.35, 2.0, 31.8], [-1.81, 5.01, 31.86], [-14.1, 1.28, 31.08], [-16.85, 4.27, 31.22], [-16.35, 0.5, 30.45], [-14.67, 3.58, 30.42], [-7.72, 0.56, 50.88], [-5.97, 3.58, 50.9], [-5.48, 1.3, 50.11], [-2.41, 4.3, 50.12], [-3.2, 2.01, 49.48], [-4.66, 5.0, 49.47], [-6.08, 2.01, 47.1], [-7.55, 4.99, 47.12], [-2.58, 1.29, 46.42], [-5.32, 4.29, 46.42], [-4.85, 0.55, 45.71], [-3.09, 3.58, 45.7], [-7.73, 0.55, 43.29], [-5.97, 3.57, 43.31], [-5.46, 1.29, 42.58], [-2.44, 4.28, 42.59], [-3.19, 2.02, 41.88], [-4.66, 5.0, 41.86], [-6.07, 2.02, 39.45], [-7.55, 5.0, 39.48], [-2.58, 1.29, 38.75], [-5.32, 4.29, 38.76], [-4.85, 0.55, 38.05], [-3.09, 3.58, 38.03], [-7.73, 0.55, 35.62], [-5.97, 3.57, 35.64], [-5.46, 1.29, 34.92], [-2.44, 4.28, 34.92], [-3.2, 2.02, 34.23], [-4.65, 5.0, 34.21], [-6.09, 2.03, 31.9], [-7.53, 5.04, 32.01], [-2.62, 1.29, 31.13], [-5.32, 4.28, 31.26], [-4.88, 0.52, 30.48], [-3.14, 3.58, 30.38], [-13.48, 0.56, 50.88], [-11.73, 3.58, 50.9], [-11.24, 1.3, 50.11], [-8.17, 4.3, 50.12], [-8.95, 2.01, 49.48], [-10.42, 5.0, 49.47], [-11.84, 2.01, 47.1], [-13.31, 4.99, 47.12], [-8.34, 1.29, 46.42], [-11.08, 4.29, 46.42], [-10.61, 0.55, 45.71], [-8.85, 3.58, 45.7], [-13.49, 0.55, 43.29], [-11.73, 3.57, 43.31], [-11.22, 1.29, 42.58], [-8.2, 4.28, 42.59], [-8.95, 2.02, 41.88], [-10.42, 5.0, 41.86], [-11.83, 2.02, 39.45], [-13.31, 5.0, 39.48], [-8.34, 1.29, 38.75], [-11.08, 4.29, 38.76], [-10.61, 0.55, 38.05], [-8.85, 3.58, 38.03], [-13.49, 0.55, 35.62], [-11.73, 3.57, 35.64], [-11.22, 1.29, 34.92], [-8.2, 4.28, 34.92], [-8.97, 2.02, 34.22], [-10.42, 5.0, 34.2], [-11.82, 2.01, 31.69], [-13.25, 5.01, 31.78], [-8.34, 1.3, 31.21], [-11.04, 4.28, 31.04], [-10.53, 0.52, 30.32], [-8.76, 3.6, 30.43]], "largest_force_eV_per_A": 0.017}, "notes_on_the_results": {"warnings": ["The comparison with measurements had no search of the whole zone, and took every spin–orbit shift from r²SCAN, so it doesn't test how the edges of GeTe and PdSe₂ are found here."]}, "run_times": ["structure search with the learned potential PET-MAD and D3 (196 atoms): 649 s on 16 vCPUs (AMD EPYC).", "r²SCAN+rVV10 potentials and edges of a bulk crystal in our DFT code, 2 runs (2 to 12 atoms): 7 to 11 s each on 16 vCPUs (AMD EPYC).", "HSE06 band edges of a bulk crystal in our DFT code, 2 runs (2 to 12 atoms): 11 to 19 s each on 16 vCPUs (AMD EPYC).", "r²SCAN+rVV10 relaxation of a slab in our DFT code, 3 runs (88 to 196 atoms): 168 to 2,752 s each on 16 vCPUs (AMD EPYC).", "r²SCAN+rVV10 single point of a slab in our DFT code, 3 runs (88 to 196 atoms): 75 to 939 s each on 16 vCPUs (AMD EPYC).", "HSE06 band edges of GeTe, at listed points and over the zone, in our DFT code (2 atoms): 11 s on 16 vCPUs (AMD EPYC).", "HSE06 band edges of GeTe over the zone, without and with spin–orbit coupling, each started from r²SCAN, in our DFT code (2 atoms): 110 s on 16 vCPUs (Intel Xeon).", "HSE06 band edges of PdSe₂, at listed points and over the zone, in our DFT code (12 atoms): 21 s on 16 vCPUs (AMD EPYC).", "HSE06 band edges of PdSe₂ over the zone, without and with spin–orbit coupling, each started from r²SCAN, in our DFT code (12 atoms): 339 s on 16 vCPUs (Intel Xeon)."]}